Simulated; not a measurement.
{"formula": "AcSBr", "space_group": "P2_1/c", "property": "effective masses", "method": {"name": "r²SCAN+rVV10 without spin–orbit coupling or phonons, as the bare bands' conductivity masses, averaged over each edge's carriers at 300 K", "program": "The DFT code and BoltzTraP2 26.3.1", "known_error": "In our tests against HSE06 with spin–orbit coupling, r²SCAN's mean masses were 8% off for the electrons of 12 semiconductors and 13% off for the holes of nine, which were mostly too light."}, "notes": ["A carrier's mass is the harmonic mean over directions.", "The distance to the next band is the least at one k-point, among the states within 0.1 eV of the edge.", "Coordinates of k are in the reciprocal axes of the conventional cell.", "The remaining notes are on the crystal's structure and ground state.", "The gap in r²SCAN+rVV10 is typically 20 to 30% too narrow, by our tests."], "values": {"electron_mass_mₑ": 0.96, "electron_masses_by_direction_mₑ": {"at 3° from c": 0.49, "along b": 1.0, "at 3° from the normal to the bc plane": 7.9}, "electron_density_of_states_mass_mₑ": 1.3, "effective_density_of_conduction_states_at_300_K_per_cm3": 3.5e+19, "conduction_bottom_at": "Γ", "distance_to_the_next_conduction_band_eV": 0.18, "hole_mass_mₑ": 1.2, "hole_masses_by_direction_mₑ": {"along c": 0.45, "along b": 4.5, "normal to the bc plane": 17}, "hole_density_of_states_mass_mₑ": 4.5, "effective_density_of_valence_states_at_300_K_per_cm3": 2.4e+20, "valence_top_at": "near k = (0.5, 0.33, 0)", "distance_to_the_next_valence_band_eV": 0.0}, "structure": {"cell": {"a": 7.373, "b": 7.382, "c": 7.174, "beta": 98.21}, "sites": [["Ac", "4e", 0.1888, 0.0299, 0.2853], ["S", "4e", 0.0438, 0.7427, 0.5062], ["Br", "4e", 0.4048, 0.0999, 0.724]], "relaxed_in": "r²SCAN+rVV10", "starting_structure": "a guess, made by putting other elements into another crystal's structure, and relaxing or resizing it with learned potentials"}, "ground_state": {"method": "r²SCAN+rVV10", "program": "dft", "energy_above_hull_meV_per_atom": 4, "magnetic_order": "none"}, "run_times": {"this_property": ["r²SCAN+rVV10 single point with band energies, 6 runs (12 atoms, 24 k-points): from 11 s (bands at 50 k-points) to 76 s (bands at 320 k-points) on 16 vCPUs, summing to 4.2 min.", "r²SCAN+rVV10 single point with band energies (12 atoms, 24 k-points, bands at 1 k-point): 70 s on 4 vCPUs (Intel Xeon).", "BoltzTraP2, band interpolation and Boltzmann transport (12 atoms, 5 bands, 649 irreducible k-points): 22 s on 4 vCPUs (AMD EPYC).", "Together these used 73 vCPU-minutes."]}}